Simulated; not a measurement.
{"title": "A molecule breaks one of a surface atom's bonds (the etchant: Cl₂; the proton's relay: none; the surface: Si(100)-(2×1), with one Cl on each dimer atom; the site: 1; the bond: to *Si (a back bond); the atom's end groups: Cl₃; the atom's bonds to the solid: 1; the earlier steps: 2 × Cl₂; the reacting element: C)", "sort": "a molecule breaks one of a surface atom's bonds", "series": [{"series": "A molecule breaks one of a surface atom's bonds (the etchant: Cl₂; the proton's relay: none; the surface: Si(100)-(2×1), with one Cl on each dimer atom; the site: 1; the bond: to *Si (a back bond); the atom's end groups: Cl₃; the atom's bonds to the solid: 1; the earlier steps: 2 × Cl₂)", "what_changes": "the reacting element", "here": "C"}, {"series": "A molecule breaks one of a surface atom's bonds (the etchant: Cl₂; the proton's relay: none; the surface: Si(100)-(2×1), with one Cl on each dimer atom; the site: 1; the atom's end groups at first: Cl; the reacting element: C; the kind of bond: one to the solid; the earlier steps' gas: Cl₂)", "what_changes": "the number of earlier steps on that atom, and where an atom has unlike bonds the one that breaks", "here": "2, (*Si)CCl₃, bond to *Si (a back bond)"}, {"series": "A molecule breaks one of a surface atom's bonds (the etchant: X₂; the proton's relay: none; the surface: Si(100)-(2×1), with one X on each dimer atom; the site: 1; the bond: to *Si (a back bond); the atom's end groups: X₃; the atom's bonds to the solid: 1; the earlier steps: 2 × X₂; the reacting element: C)", "what_changes": "the halogen X", "here": "Cl"}], "method": "The structures were to be converged with r²SCAN+rVV10 on a slab, in VASP 6.6.1, after any search for them with a learned potential.", "no_result": "The potential found no product of an earlier step that holds together. ", "run_times": ["r²SCAN+rVV10 relaxation in VASP, with the learned potential PET-MAD choosing the steps, 2 runs (80 atoms): 346 to 830 s each on 16 vCPUs (AMD EPYC, Intel Xeon).", "r²SCAN+rVV10 single point in VASP, after a rough start in RPBE, 3 runs (80 to 82 atoms): 306 to 462 s each on 32 vCPUs (AMD EPYC).", "search for the lowest product with the learned potential PET-MAD and D3(BJ), 2 runs (82 to 84 atoms): 188 to 259 s each on 16 vCPUs (AMD EPYC).", "r²SCAN+rVV10 relaxation of a molecule in VASP, with the learned potential PET-MAD choosing the steps (2 atoms): 92 s on 8 vCPUs (AMD EPYC).", "r²SCAN+rVV10 single point of a molecule in VASP, after a rough start in RPBE (2 atoms): 130 s on 8 vCPUs (AMD EPYC).", "r²SCAN+rVV10 relaxation in VASP, with the learned potential PET-MAD choosing the steps (82 atoms): 475 s on 32 vCPUs (AMD EPYC)."]}